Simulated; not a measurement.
{"formula": "Pd7GeP2", "space_group": "I4/mmm", "property": "plasma frequency and Fermi velocity", "method": {"name": "r²SCAN", "program": "The DFT code and BoltzTraP2 26.3.1", "known_error": "In our tests on 28 metals, its plasma frequencies missed the measured ones by 13% in the median and were mostly too high, most of all in the magnets Fe and FeSn, at 1.7 and 2.6 times the measured."}, "notes": ["BoltzTraP2 interpolated the bands from 6521 irreducible k-points. The sums over the Fermi surface are at 300 K, without spin–orbit coupling. The plasma frequency is Drude's, unscreened. All electrons are taken to have one mean free path λ, which isn't calculated. Correlations that make electrons heavier are left out."], "structure": {"cell": {"a": 3.932, "c": 19.47}, "sites": [["Pd", "2a", 0, 0, 0], ["Pd", "4d", 0, 0.5, 0.25], ["Pd", "8g", 0, 0.5, 0.1032], ["Ge", "2b", 0, 0, 0.5], ["P", "4e", 0, 0, 0.1723]], "relaxed_in": "r²SCAN", "starting_structure": "a guess, made by putting other elements into a known structure and scaling its cell"}, "values": {"plasma_frequency_eV": 3.79, "rms_fermi_velocity_1e5_m_per_s": 3.7, "resistivity_times_mean_free_path_1e-16_ohm_m2": 15.5, "lowest_plasma_frequency_eV": 2.71, "highest_plasma_frequency_eV": 4.23, "resistivity_times_mean_free_path_along_best_axis_1e-16_ohm_m2": 12.4, "resistivity_times_mean_free_path_along_worst_axis_1e-16_ohm_m2": 31.4}, "ground_state": {"method": "r²SCAN", "program": "dft", "energy_above_hull_meV_per_atom": 63, "magnetic_order": "none"}, "notes_on_the_results": {"notes": ["The plasma frequency is 4.23 eV in the ab plane and 2.71 along c, with a root mean square of 3.79. On their own k-mesh, these sums have 0.60 states per eV and atom at the Fermi level.", "The resistivity times λ is 12.4 × 10⁻¹⁶ Ω m² in the ab plane and 31.4 along c, with a harmonic mean of 15.5."]}, "run_times": {"this_property": ["r²SCAN single point with band energies (10 atoms, 288 k-points, bands at 65 k-points): 11 s on 4 vCPUs (AMD EPYC).", "r²SCAN single point with band energies, 18 runs (10 atoms, 288 k-points): from 11 s (bands at 157 k-points) to 31 s (bands at 932 k-points) on 16 vCPUs, summing to 5.9 min.", "BoltzTraP2, band interpolation and Boltzmann transport, 5 runs (10 atoms, 8 bands): from 5 s (65 irreducible k-points) to 37 s (2,299 irreducible k-points) on 4 vCPUs (Intel Xeon), summing to 71 s.", "BoltzTraP2, band interpolation and Boltzmann transport (10 atoms, 8 bands, 6,521 irreducible k-points): 3.2 min on 32 vCPUs (Intel Xeon).", "Together these used 3.4 vCPU-hours."]}}